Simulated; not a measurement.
{"formula": "FrBrCl3", "space_group": "P1", "property": "orbital make-up of the electronic states", "method": {"name": "r²SCAN+rVV10, with Löwdin's projections of the states", "program": "our DFT code", "known_error": "In our tests on 61 crystals, our DFT code and VASP agreed within 0.05 eV on a centre and 1 point on a share nine times in ten, but another choice of orbitals often changes a share by 10 to 60% of itself, and typically moves a centre by 0.1 eV, or by 0.3 for an early metal's d and 0.7 for a metal's p."}, "notes": ["Our DFT code projects the states on free atoms' orbitals, made orthogonal by Löwdin's method, and our own script averages over energy, so counts and shares are approximate.", "A shell's centre is the mean energy of the middle 80% of its filled states, over all its element's atoms, and its marks are the means around their 10% and 90% points. Its count includes its share of the bonds, so a formally empty shell has one too.", "Energies are from the valence-band top, and states are counted down to −17 eV. A shell may have gaps between its marks, so its centre is a mean and needn't be a level. Weight in a distant band can pull a mark far out, and the centre too.", "The shares of the highest filled and the lowest empty state are means over any states that are degenerate with them. Those within 0.3 eV can differ, since a flatter band nearby can outweigh that state.", "The rest of the states lies in shells that aren't named, such as most elements' outer s, or in no orbital, as between the atoms. Most metals' empty p shells aren't projected on, so their neighbours' counts and shares take in part of that weight.", "These states are calculated without spin–orbit coupling, which would split Br 4p.", "The remaining notes are on the crystal's structure and ground state.", "Nearly all the compounds of Fr from which the hull is built are copies of like elements' compounds, so a missing competing phase is likelier than usual.", "The gap of a halide in r²SCAN+rVV10 is typically 25 to 35% too narrow, by our tests."], "structure": {"cell": {"a": 5.451, "b": 7.295, "c": 9.28, "alpha": 83.1, "beta": 91.35, "gamma": 75.03}, "sites": [["Fr", "1a", 0, 0, 0], ["Fr", "1a", 0.4852, 0.5966, 0.518], ["Br", "1a", 0.2244, 0.2987, 0.2644], ["Br", "1a", 0.4963, 0.0795, 0.6776], ["Cl", "1a", 0.1101, 0.3118, 0.6926], ["Cl", "1a", 0.5027, 0.9864, 0.247], ["Cl", "1a", 0.4959, 0.4764, 0.0458], ["Cl", "1a", 0.6869, 0.6148, 0.8961], ["Cl", "1a", 0.9013, 0.8327, 0.6717], ["Cl", "1a", 0.9652, 0.6147, 0.2754]], "relaxed_in": "r²SCAN+rVV10", "starting_structure": "a guess, made by putting other elements into another crystal's structure, with its cell estimated from like compounds, by learned potentials and a fit to DFT's volumes"}, "values": {"filled_shells": {"Br 4p": {"electrons_per_atom": 4.9, "centre_eV": -2.0, "lower_mark_eV": -5.1, "upper_mark_eV": -0.2}, "Cl 3p": {"electrons_per_atom": 5.3, "centre_eV": -1.78, "lower_mark_eV": -4.7, "upper_mark_eV": -0.3}}, "shares_within_0.3_eV_of_the_valence_band_top_percent": {"Cl 3p": 59, "Br 4p": 40, "the rest": 1}, "shares_within_0.3_eV_of_the_conduction_band_bottom_percent": {"Cl 3p": 75, "Br 4p": 18, "the rest": 8}, "shares_of_the_highest_filled_state_percent": {"Cl 3p": 54, "Br 4p": 45, "the rest": 1}, "shares_of_the_lowest_empty_state_percent": {"Br 4p": 48, "Cl 3p": 42, "the rest": 9}}, "ground_state": {"method": "r²SCAN+rVV10", "program": "our DFT code", "energy_above_hull_meV_per_atom": 28, "magnetic_order": "none"}, "run_times": {"this_property": ["Our DFT code, r²SCAN+rVV10 single point with density of states (10 atoms, 60 k-points, 528-point k-mesh for the density of states): 1.9 min on 16 vCPUs (Intel Xeon)."]}}